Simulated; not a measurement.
{"material": "P2₁3 ZrOS(110) on P2₁/c LaTaO₄(100)", "family": "junctions of semiconductors and insulators", "design": {"substrate": "LaTaO4", "film": "ZrOS", "fit": 1}, "method": "One abrupt interface between two stoichiometric slabs in vacuum, at 0 K, with the film strained to the substrate. Indices are on the axes of each space group's standard setting. Each crystal was relaxed beforehand in r²SCAN+rVV10 in VASP. The learned potential PET-MAD ranked its faces and endings, and with D3 chose the arrangement, and but for magnetic metals and some other magnets set the film's thinning and inner displacements and each slab's far face, which DFT holds as they are. r²SCAN+rVV10 in our DFT code (PAW, 480 eV, dipole correction) relaxed up to 6 Å on each side of the interface, and the same atoms of each slab alone, for up to three pairs of endings. The values are those of the pair with the highest work of separation less the cost of its two cuts, which is the potential's less what the bare slabs gain in DFT. Band edges are those of the unstrained bulk crystals in HSE06, plus any spin–orbit shift from r²SCAN in VASP, lined up by the atoms' potentials in each slab's middle, and followed to the interface along any field there.", "check_against_measurements": {"summary": "The valence offsets were compared with published measurements on 103 pairs, whatever face was measured, and the conduction offsets on 40, many of them derived from measured gaps. They were 0.91 and 0.93 eV off (root mean square). Half of the valence offsets were within 0.38 eV, but 19 missed by over 1 eV, and the worst by 3.9 eV. Sorted afterwards, those with a face that is said to be made neutral by a partly filled plane, or with a warning of a field, did no better than predicting no change, and those with a gap of over 6 eV were about 1.2 eV off. The work and the dipole are unchecked. About a fifth of the library was added after this comparison: most of its magnets, ordered alloys and semimetals, every crystal of over 24 atoms, and those with Pr, Nd or a noble gas.", "properties": {"valence offset": {"bar": "missed, with a mean error in a change of 0.92 eV, against a bar of 0.35 and 1.76 for predicting no change", "least_change_taken_as_resolved": "0.95 eV"}, "conduction offset": {"bar": "missed, with a mean error in a change of 0.70 eV, against a bar of 0.35 and 1.42 for predicting no change", "least_change_taken_as_resolved": "0.95 eV"}}}, "warnings": ["Nothing tests how far the two crystals would react in time, or whether this interface could be grown. Other faces, endings or oxygen contents can give very different values."], "substrate": {"formula": "LaTaO4", "space_group": "P2_1/c", "lattice_lengths_A": [7.617, 5.561, 7.799], "face": "(100)", "cells_in_the_ending": 1, "outer_planes_before_relaxing": "La₂O₂, O₂ at 0.3 Å, Ta₂O₂ at 1.6 Å, O₂ at 2.5 Å", "on_the_relaxed_bare_face": "each element's outermost atom lies at a depth of 0.0 Å for O, 0.6 Å for La and 1.4 Å for Ta", "hse06_gap_eV": 5.0, "r2scan_rvv10_gap_without_spin_orbit_coupling_eV": 3.98, "spin_orbit_coupling_included": true, "bare_ionisation_energy_eV": 7.08, "bare_electron_affinity_eV": 2.08}, "film": {"formula": "ZrOS", "space_group": "P2_13", "lattice_lengths_A": [5.708, 5.708, 5.708], "face": "(110)", "cells_in_the_ending": 1, "outer_planes_before_relaxing": "S, ZrOS at 0.7 Å, ZrO at 1.3 Å, ZrO at 2.0 Å", "on_the_relaxed_bare_face": "each element's outermost atom lies at a depth of 0.0 Å for S, 0.8 Å for O and 0.9 Å for Zr", "note": "The lattice lengths are the unstrained crystal's, and the bare levels the strained film's.", "hse06_gap_eV": 3.48, "r2scan_rvv10_gap_without_spin_orbit_coupling_eV": 2.82, "spin_orbit_coupling_included": true, "bare_ionisation_energy_eV": 7.25, "bare_electron_affinity_eV": 3.77}, "fit": "1 cell of ZrOS(110) on 1 of LaTaO₄(100), with [001] along [010], in 43.4 Å² and 132 atoms; the film is strained by −2.6% and −3.4% in the plane and +3.2% along its normal", "values": {"valence_offset_eV": 2.05, "conduction_offset_eV": 0.54, "work_of_separation_J_per_m2": 1.69, "shortest_distance_across_A": 2.2, "interface_dipole_eV": 2.23, "alignment": "staggered (type II), with the lower conduction edge in LaTaO₄ and the higher valence edge in ZrOS"}, "standard_errors": {}, "definitions": {"valence_offset_eV": "The film's valence edge less the substrate's.", "conduction_offset_eV": "The film's conduction edge less the substrate's.", "work_of_separation_J_per_m2": "The energy to part the interface into two relaxed slabs, with the film still strained.", "shortest_distance_across_A": "The shortest distance between an atom of the substrate and one of the film.", "interface_dipole_eV": "How far joining raises the film's levels against the substrate's, from where a common vacuum level puts them."}, "search": ["the learned potential PET-MAD, with D3's dispersion, relaxed 32 placings, and has a work of separation of 1.75 J/m² for this one", "LaTaO₄ ends, before relaxing and in one cell of its face, in La₂O₂, O₂ at 0.3 Å, Ta₂O₂ at 1.6 Å, O₂ at 2.5 Å", "ZrOS ends, before relaxing and in one cell of its face, in S, ZrOS at 0.7 Å, ZrO at 1.3 Å, ZrO at 2.0 Å", "ZrOS is chiral, and the search may have laid it in either hand"], "other_endings": [], "bonding": "shortest distance across 2.20 Å (Zr–O, the film's atom first); contacts within 1.17 times their covalent radii and 0.7 Å of both atoms' shortest: Zr–O 6.9 per nm² at 2.20–2.39 Å, O–La 2.3 per nm² at 2.30 Å, S–La 4.6 per nm² at 2.89–2.98 Å", "structure": {"cell_A": [[5.561, 0.0, 0.0], [0.0, 7.799, 0.0], [0.0, 0.0, 56.0]], "symbols": "O O La La O O Ta Ta O O O O O O O O Ta Ta O O La La O O O O La La O O Ta Ta O O O O O O O O Ta Ta O O La La O O O O La La O O Ta Ta O O O O O O O O Ta Ta O O La La O O S Zr O S Zr O O Zr Zr O S S S Zr O S Zr O O Zr Zr O S S S Zr O S Zr O O Zr Zr O S S S Zr O S Zr O O Zr Zr O S S S Zr O S Zr O O Zr Zr O S S", "substrate_atoms": 72, "positions_from_the_learned_potential_A": [[0.04, 1.83, 7.02], [2.74, 5.72, 7.02], [4.11, 3.58, 7.64], [4.24, 7.48, 7.64], [2.84, 1.55, 7.34], [5.5, 5.45, 7.34], [1.31, 1.71, 8.45], [1.47, 5.61, 8.45], [0.97, 7.57, 8.54], [1.81, 3.67, 8.55], [3.23, 6.16, 9.47], [5.11, 2.25, 9.47], [2.34, 1.47, 10.18], [0.44, 5.38, 10.18], [4.64, 0.03, 11.07], [3.71, 3.93, 11.08], [4.27, 5.82, 11.09], [4.07, 1.92, 11.09], [2.84, 6.1, 12.35], [5.51, 2.2, 12.35], [1.51, 4.0, 12.4], [1.27, 0.1, 12.4], [5.47, 5.78, 12.7], [2.87, 1.88, 12.7], [0.09, 0.25, 14.45], [2.69, 4.15, 14.45], [4.05, 2.03, 14.74], [4.29, 5.93, 14.74], [2.73, 7.74, 14.79], [0.06, 3.84, 14.79], [1.3, 0.18, 16.05], [1.48, 4.08, 16.05], [0.92, 6.01, 16.06], [1.86, 2.11, 16.06], [3.25, 4.61, 16.9], [5.09, 0.71, 16.9], [2.31, 7.71, 17.71], [0.47, 3.81, 17.71], [4.64, 6.32, 18.55], [3.7, 2.42, 18.55], [4.26, 4.35, 18.56], [4.08, 0.45, 18.56], [2.84, 4.59, 19.82], [5.51, 0.69, 19.82], [1.51, 2.49, 19.87], [1.27, 6.39, 19.87], [5.47, 4.27, 20.16], [2.87, 0.37, 20.16], [0.09, 6.54, 21.91], [2.69, 2.64, 21.91], [4.05, 0.52, 22.21], [4.29, 4.42, 22.21], [2.73, 6.23, 22.26], [0.06, 2.33, 22.26], [1.3, 6.46, 23.53], [1.48, 2.55, 23.52], [0.93, 4.49, 23.53], [1.84, 0.61, 23.51], [3.19, 3.07, 24.47], [5.05, 6.97, 24.27], [2.4, 6.19, 25.1], [0.46, 2.29, 25.2], [4.63, 4.76, 25.95], [3.71, 0.89, 26.05], [4.34, 2.85, 26.05], [4.17, 6.78, 26.03], [3.02, 3.06, 27.53], [0.29, 6.95, 26.82], [1.62, 0.95, 27.49], [1.39, 4.87, 27.07], [0.02, 2.95, 27.65], [3.08, 6.46, 27.66], [1.8, 6.34, 48.98], [1.38, 4.1, 47.99], [4.62, 7.42, 48.18], [2.54, 2.07, 48.68], [0.58, 0.7, 47.62], [5.42, 2.7, 47.59], [2.99, 4.57, 46.91], [3.42, 6.62, 46.86], [4.19, 3.18, 46.03], [1.86, 7.79, 46.18], [0.1, 5.27, 46.04], [4.7, 0.7, 45.43], [1.91, 2.67, 44.77], [1.43, 0.15, 44.11], [4.66, 3.38, 44.02], [2.89, 5.89, 44.07], [0.63, 4.62, 43.44], [0.13, 6.6, 43.25], [2.91, 0.7, 42.75], [3.41, 2.68, 42.55], [4.2, 7.12, 41.91], [1.87, 3.9, 41.96], [0.11, 1.4, 41.94], [4.71, 4.62, 41.28], [1.93, 6.58, 40.56], [1.41, 4.08, 39.92], [4.65, 7.3, 39.87], [2.89, 2.0, 39.9], [0.63, 0.72, 39.28], [0.13, 2.7, 39.09], [2.91, 4.6, 38.58], [3.41, 6.58, 38.39], [4.2, 3.22, 37.75], [1.87, 0.0, 37.8], [0.11, 5.3, 37.77], [4.71, 0.72, 37.11], [1.93, 2.68, 36.4], [1.41, 0.18, 35.76], [4.65, 3.4, 35.71], [2.89, 5.9, 35.73], [0.63, 4.62, 35.12], [0.13, 6.6, 34.93], [2.91, 0.7, 34.42], [3.4, 2.69, 34.23], [4.18, 7.1, 33.61], [1.87, 3.91, 33.64], [0.11, 1.41, 33.64], [4.71, 4.6, 32.93], [1.92, 6.57, 32.25], [1.44, 4.12, 31.58], [4.59, 7.29, 31.6], [2.95, 2.09, 31.58], [0.57, 0.74, 31.07], [0.24, 2.74, 30.69], [2.76, 4.59, 29.95], [3.33, 6.63, 30.05], [4.26, 3.25, 29.4], [1.82, 0.13, 29.62], [0.02, 5.39, 29.54], [4.6, 0.75, 28.98]], "relaxed_positions_A": [[0.04, 1.83, 7.02], [2.74, 5.72, 7.02], [4.11, 3.58, 7.64], [4.24, 7.48, 7.64], [2.84, 1.55, 7.34], [5.5, 5.45, 7.34], [1.31, 1.71, 8.45], [1.47, 5.61, 8.45], [0.97, 7.57, 8.54], [1.81, 3.67, 8.55], [3.23, 6.16, 9.47], [5.11, 2.25, 9.47], [2.34, 1.47, 10.18], [0.44, 5.38, 10.18], [4.64, 0.03, 11.07], [3.71, 3.93, 11.08], [4.27, 5.82, 11.09], [4.07, 1.92, 11.09], [2.84, 6.1, 12.35], [5.51, 2.2, 12.35], [1.51, 4.0, 12.4], [1.27, 0.1, 12.4], [5.47, 5.78, 12.7], [2.87, 1.88, 12.7], [0.09, 0.25, 14.45], [2.69, 4.15, 14.45], [4.05, 2.03, 14.74], [4.29, 5.93, 14.74], [2.73, 7.74, 14.79], [0.06, 3.84, 14.79], [1.3, 0.18, 16.05], [1.48, 4.08, 16.05], [0.92, 6.01, 16.06], [1.86, 2.11, 16.06], [3.25, 4.61, 16.9], [5.09, 0.71, 16.9], [2.31, 7.71, 17.71], [0.47, 3.81, 17.71], [4.64, 6.32, 18.55], [3.7, 2.42, 18.55], [4.26, 4.35, 18.56], [4.08, 0.45, 18.56], [2.84, 4.59, 19.82], [5.51, 0.69, 19.82], [1.51, 2.49, 19.87], [1.27, 6.39, 19.87], [5.47, 4.27, 20.16], [2.87, 0.37, 20.16], [0.09, 6.54, 21.91], [2.69, 2.64, 21.91], [4.05, 0.52, 22.21], [4.29, 4.42, 22.21], [2.73, 6.23, 22.26], [0.06, 2.33, 22.26], [1.3, 6.48, 23.52], [1.48, 2.56, 23.51], [0.93, 4.49, 23.55], [1.84, 0.61, 23.52], [3.21, 3.07, 24.46], [5.04, 6.98, 24.27], [2.38, 6.2, 25.11], [0.49, 2.31, 25.22], [4.62, 4.76, 25.95], [3.71, 0.89, 26.04], [4.33, 2.79, 26.05], [4.17, 6.72, 26.03], [3.02, 3.06, 27.53], [0.29, 6.94, 26.82], [1.63, 0.92, 27.49], [1.39, 4.85, 27.02], [0.02, 2.94, 27.65], [3.08, 6.46, 27.68], [1.78, 6.32, 48.99], [1.37, 4.08, 48.01], [4.6, 7.4, 48.2], [2.53, 2.05, 48.7], [0.57, 0.68, 47.64], [5.41, 2.68, 47.61], [2.97, 4.55, 46.93], [3.41, 6.6, 46.88], [4.18, 3.16, 46.05], [1.85, 7.77, 46.2], [0.09, 5.25, 46.06], [4.69, 0.69, 45.45], [1.89, 2.65, 44.79], [1.42, 0.13, 44.13], [4.65, 3.36, 44.04], [2.88, 5.87, 44.09], [0.62, 4.6, 43.46], [0.12, 6.58, 43.27], [2.9, 0.68, 42.76], [3.4, 2.66, 42.57], [4.18, 7.1, 41.93], [1.86, 3.88, 41.98], [0.1, 1.38, 41.95], [4.7, 4.6, 41.29], [1.92, 6.56, 40.58], [1.4, 4.06, 39.94], [4.64, 7.28, 39.89], [2.88, 1.98, 39.92], [0.62, 0.7, 39.3], [0.12, 2.68, 39.11], [2.9, 4.58, 38.6], [3.4, 6.56, 38.41], [4.18, 3.2, 37.77], [1.86, -0.02, 37.81], [0.1, 5.28, 37.79], [4.7, 0.7, 37.13], [1.92, 2.66, 36.41], [1.4, 0.16, 35.78], [4.64, 3.38, 35.73], [2.88, 5.88, 35.75], [0.62, 4.6, 35.14], [0.12, 6.58, 34.95], [2.9, 0.68, 34.44], [3.39, 2.67, 34.24], [4.17, 7.09, 33.62], [1.86, 3.89, 33.66], [0.1, 1.39, 33.65], [4.7, 4.59, 32.95], [1.9, 6.55, 32.27], [1.45, 4.1, 31.6], [4.58, 7.27, 31.61], [2.94, 2.07, 31.61], [0.56, 0.73, 31.09], [0.23, 2.73, 30.72], [2.8, 4.58, 30.0], [3.33, 6.61, 30.05], [4.27, 3.24, 29.4], [1.83, 0.13, 29.64], [0.04, 5.39, 29.52], [4.62, 0.74, 28.99]], "largest_force_eV_per_A": 0.073}, "notes_on_the_results": {"warnings": ["In the slab of ZrOS, the elements' potentials have shifted from the bulk's by amounts that differ by 0.25 eV, and their mean places its edges."]}, "run_times": ["structure search with the learned potential PET-MAD and D3 (132 atoms): 333 s on 16 vCPUs (AMD EPYC).", "r²SCAN+rVV10 potentials and edges of a bulk crystal in our DFT code, 2 runs (12 to 24 atoms): 5 to 8 s each on 16 vCPUs (AMD EPYC).", "HSE06 band edges of a bulk crystal in our DFT code (24 atoms): 14 s on 60 vCPUs (AMD EPYC).", "HSE06 band edges of a bulk crystal in our DFT code (12 atoms): 12 s on 16 vCPUs (AMD EPYC).", "r²SCAN+rVV10 relaxation of a slab in our DFT code, 3 runs (60 to 132 atoms): 54 to 230 s each on 16 vCPUs (AMD EPYC, Intel Xeon).", "r²SCAN+rVV10 single point of a slab in our DFT code, 3 runs (60 to 132 atoms): 43 to 202 s each on 16 vCPUs (AMD EPYC, Intel Xeon)."]}